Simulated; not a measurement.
{"formula": "Zr12AlSn3", "space_group": "P4/mmm", "property": "orbital make-up of the electronic states", "method": {"name": "r²SCAN, with Löwdin's projections of the states", "program": "our DFT code", "known_error": "In our tests on 61 crystals, our DFT code and VASP agreed within 0.05 eV on a centre and 1 point on a share nine times in ten, but another choice of orbitals often changes a share by 10 to 60% of itself, and typically moves a centre by 0.1 eV, or by 0.3 for an early metal's d and 0.7 for a metal's p."}, "notes": ["Our DFT code projects the states on free atoms' orbitals, made orthogonal by Löwdin's method, and our own script averages over energy, so counts and shares are approximate.", "A shell's centre is the mean energy of the middle 80% of its filled states, over all its element's atoms, and its marks are the means around their 10% and 90% points. Its count includes its share of the bonds, so a formally empty shell has one too.", "Energies are from the Fermi level, and states are counted down to −17 eV. A shell may have gaps between its marks, so its centre is a mean and needn't be a level. Weight in a distant band can pull a mark far out, and the centre too.", "Densities of states are of both spins, and are converged to about 5%, except beside narrow peaks and in dips. Those at the Fermi level are averaged over about 0.1 eV, so beside a steep edge they take in its tail.", "The rest of the states lies in shells that aren't named, such as most elements' outer s, or in no orbital, as between the atoms. Most metals' empty p shells aren't projected on, so their neighbours' counts and shares take in part of that weight.", "These states are calculated without spin–orbit coupling, which would split Sn 5p."], "values": {"filled_shells": {"Zr 4d": {"electrons_per_atom": 3.1, "centre_eV": -1.61, "lower_mark_eV": -3.8, "upper_mark_eV": -0.4}, "Al 3p": {"electrons_per_atom": 2.4, "centre_eV": -2.32, "lower_mark_eV": -3.8, "upper_mark_eV": -1.0}, "Sn 5s": {"electrons_per_atom": 1.3, "centre_eV": -8.25, "lower_mark_eV": -8.8, "upper_mark_eV": -6.7}, "Sn 5p": {"electrons_per_atom": 3.1, "centre_eV": -3.07, "lower_mark_eV": -4.4, "upper_mark_eV": -1.3}}, "states_at_the_fermi_level_per_eV_per_atom": 0.85, "mean_states_per_eV_per_atom_in_ranges_from_the_fermi_level": {"−1.5 to 0 eV": 0.92, "−0.3 to 0 eV": 0.69, "0 to 0.3 eV": 1.34, "0 to 1.5 eV": 0.79}, "shares_at_the_fermi_level_percent": {"Zr 4d": 80, "Sn 5p": 8, "Al 3p": 3, "the rest": 9}, "states_at_the_fermi_level_per_eV_per_atom_of_its_element": {"Zr 4d": 0.9, "Al 3p": 0.38, "Sn 5s": 0.016, "Sn 5p": 0.36}}, "structure": {"cell": {"a": 4.435, "c": 17.873}, "sites": [["Zr", "1a", 0, 0, 0], ["Zr", "1b", 0, 0, 0.5], ["Zr", "2g", 0, 0, 0.2463], ["Zr", "4i", 0, 0.5, 0.1202], ["Zr", "4i", 0, 0.5, 0.373], ["Al", "1c", 0.5, 0.5, 0], ["Sn", "1d", 0.5, 0.5, 0.5], ["Sn", "2h", 0.5, 0.5, 0.2483]], "relaxed_in": "r²SCAN", "starting_structure": "a guess, made by putting other elements into another crystal's structure, and relaxing or resizing it with learned potentials"}, "ground_state": {"method": "r²SCAN", "program": "our DFT code", "energy_above_hull_meV_per_atom": 32, "magnetic_order": "none"}, "notes_on_the_results": {"notes": ["Within 1.5 eV of the Fermi level the density of states, per eV and atom and averaged over about 0.1 eV, is highest (1.57) at +0.30 eV. It stays above half of that from −0.03 to +0.68 eV. Within 1.5 eV of the Fermi level it is lowest (0.19) at +1.15 eV."]}, "run_times": {"this_property": ["Our DFT code, r²SCAN single point with density of states (16 atoms, 192 k-points, 900-point k-mesh for the density of states): 46 s on 16 vCPUs (AMD EPYC)."]}}